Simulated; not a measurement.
{"material": "amorphous La₄₄Al₃₉Si₁₇ oxide", "family": "silicate, aluminate and oxynitride glasses", "design": {"Al": 39, "Mg": 0, "Sr": 0, "La": 44, "Y": 0, "Sc": 0, "Ta": 0, "Ti": 0, "nitrogen": 0}, "nominal_atomic_percent": {"La": 17.02, "Al": 15.09, "Si": 6.58, "O": 61.31}, "method": "One small cell of this glass, which a learned potential quenched from the melt. r²SCAN in the DFT code relaxed the atoms without spin, in a cell whose volume the potential had set, and HSE06 was run on the result. A gap lies between a cell's highest filled and lowest empty levels at Γ, so tail and defect states count. The formation energy is from the elements' crystals and O₂ and N₂ molecules, with no correction. The quench is many orders of magnitude faster than any real melt's, and the glass has no hydrogen or pores, so a deposited film may be denser or lighter. This composition may crystallise or unmix when it is really melted.", "check_against_measurements": "None of these values has been checked against measurements.", "atoms_in_the_cell": {"Al": 13, "La": 13, "O": 51, "Si": 6}, "shows_crystalline_order": false, "formation_energy_ev_per_atom": -3.356, "r2scan_gap_ev": 4.154, "hse06_gap_ev": 5.251, "relaxation": {"converged": true, "steps": 6, "energy_change_ev": -0.107, "largest_force_left_ev_per_angstrom": 0.06}, "structure_from_the_learned_potential": {"cubic_cell_side_angstrom": 10.576, "positions_angstrom": {"Al": [[7.821, 4.629, 2.215], [6.221, 3.281, 4.137], [3.032, 5.947, 1.573], [8.875, 9.397, 10.395], [2.196, 4.449, 6.962], [10.05, 5.406, 7.482], [8.128, 4.339, 5.543], [5.412, 2.669, 1.325], [0.043, 2.574, 6.149], [6.055, 7.081, 1.332], [6.608, 10.056, 2.11], [10.489, 0.654, 8.833], [0.79, 10.453, 4.528]], "La": [[5.231, 2.79, 7.252], [5.843, 10.434, 9.725], [8.089, 0.52, 6.48], [7.024, 6.97, 7.837], [9.356, 1.262, 2.265], [5.223, 6.324, 4.599], [3.538, 9.272, 6.234], [2.8, 2.805, 3.715], [9.695, 7.648, 2.513], [3.204, 9.218, 2.263], [8.374, 3.12, 9.59], [1.222, 7.133, 9.676], [2.393, 3.151, 10.121]], "O": [[0.52, 6.748, 4.09], [6.102, 1.001, 1.23], [1.026, 4.998, 8.19], [10.011, 8.094, 0.146], [1.526, 4.992, 0.96], [2.181, 7.492, 1.188], [7.317, 5.826, 5.84], [3.26, 3.571, 8.028], [7.367, 6.439, 2.346], [5.289, 9.729, 3.447], [4.909, 4.085, 5.065], [2.467, 5.813, 5.892], [9.455, 0.536, 10.246], [8.729, 8.883, 6.052], [7.585, 9.024, 9.227], [8.651, 5.179, 8.476], [5.188, 1.823, 3.871], [2.686, 5.358, 3.318], [0.182, 9.9, 2.975], [0.551, 3.017, 2.562], [10.308, 7.162, 7.347], [9.766, 4.189, 6.158], [5.526, 5.053, 8.244], [1.592, 0.842, 9.24], [3.641, 2.64, 1.492], [9.984, 1.9, 7.688], [2.498, 0.308, 4.295], [5.18, 7.766, 6.45], [8.246, 9.675, 1.516], [9.583, 5.192, 1.79], [5.691, 0.247, 5.912], [7.38, 0.414, 3.732], [6.242, 6.208, 10.38], [7.175, 2.824, 5.805], [5.616, 3.475, 10.275], [3.736, 5.356, 10.457], [3.476, 10.213, 0.066], [5.991, 3.923, 2.438], [3.032, 7.77, 4.337], [6.969, 1.511, 8.392], [10.571, 3.243, 0.031], [1.666, 3.129, 5.895], [0.831, 9.251, 5.857], [10.146, 9.696, 8.085], [4.563, 6.719, 2.175], [10.259, 1.248, 5.019], [7.971, 3.991, 3.854], [5.805, 8.818, 1.091], [3.982, 0.367, 8.183], [8.153, 3.1, 1.268], [2.421, 8.886, 8.529]], "Si": [[10.165, 8.692, 6.781], [0.187, 4.134, 1.415], [5.836, 0.413, 4.322], [2.045, 6.433, 4.426], [5.23, 5.038, 9.838], [2.813, 10.329, 9.178]]}}, "structure_relaxed_by_dft": {"cubic_cell_side_angstrom": 10.576, "positions_angstrom": {"Al": [[7.807, 4.646, 2.214], [6.222, 3.277, 4.152], [3.005, 5.953, 1.578], [8.84, 9.393, 10.387], [2.218, 4.465, 6.971], [10.066, 5.441, 7.456], [8.141, 4.326, 5.534], [5.403, 2.657, 1.352], [0.059, 2.592, 6.18], [6.036, 7.076, 1.331], [6.619, 10.047, 2.111], [10.476, 0.652, 8.827], [0.808, 10.474, 4.53]], "La": [[5.207, 2.725, 7.226], [5.828, 10.445, 9.724], [8.124, 0.501, 6.504], [7.032, 6.927, 7.86], [9.356, 1.261, 2.245], [5.249, 6.318, 4.583], [3.533, 9.243, 6.212], [2.815, 2.811, 3.71], [9.761, 7.678, 2.509], [3.264, 9.194, 2.231], [8.353, 3.158, 9.566], [1.202, 7.143, 9.667], [2.368, 3.165, 10.119]], "O": [[0.552, 6.762, 4.094], [6.094, 0.985, 1.239], [1.032, 5.02, 8.187], [10.007, 8.116, 0.112], [1.52, 4.982, 0.978], [2.106, 7.487, 1.214], [7.332, 5.817, 5.846], [3.272, 3.596, 8.056], [7.322, 6.447, 2.384], [5.324, 9.718, 3.461], [4.9, 4.072, 5.093], [2.475, 5.827, 5.897], [9.43, 0.523, 10.234], [8.775, 8.899, 5.937], [7.557, 9.021, 9.218], [8.692, 5.225, 8.485], [5.195, 1.81, 3.894], [2.717, 5.354, 3.326], [0.174, 9.939, 2.983], [0.543, 3.033, 2.593], [10.312, 7.202, 7.325], [9.782, 4.206, 6.153], [5.575, 4.995, 8.269], [1.576, 0.833, 9.249], [3.622, 2.579, 1.495], [9.981, 1.957, 7.735], [2.508, 0.333, 4.276], [5.193, 7.748, 6.47], [8.256, 9.653, 1.524], [9.574, 5.205, 1.801], [5.721, 0.217, 5.919], [7.4, 0.425, 3.728], [6.235, 6.153, 10.414], [7.186, 2.817, 5.82], [5.578, 3.429, 10.291], [3.732, 5.34, 10.464], [3.449, 10.162, 0.043], [5.944, 3.933, 2.468], [3.062, 7.769, 4.328], [6.953, 1.505, 8.391], [10.547, 3.243, 0.072], [1.692, 3.122, 5.928], [0.881, 9.24, 5.825], [10.094, 9.759, 7.976], [4.521, 6.774, 2.146], [10.271, 1.247, 5.072], [7.953, 3.978, 3.846], [5.82, 8.814, 1.082], [3.966, 0.378, 8.181], [8.086, 3.121, 1.245], [2.388, 8.895, 8.5]], "Si": [[10.18, 8.707, 6.707], [0.179, 4.143, 1.443], [5.863, 0.407, 4.333], [2.077, 6.433, 4.426], [5.224, 4.991, 9.853], [2.796, 10.328, 9.158]]}}, "run_times": ["a learned potential's quench at 7 K/ps in LAMMPS, 4 melts to a run, 4 runs (398 to 401 atoms): 2,638 to 2,687 s each on 4 vCPUs (AMD EPYC).", "a learned potential's quench of 6 small cells in LAMMPS (80 atoms): 170 s on 4 vCPUs (AMD EPYC).", "r²SCAN relaxation, 6 runs (80 to 83 atoms): 22 to 33 s each on 16 vCPUs (AMD EPYC).", "r²SCAN single point, 6 runs (80 to 83 atoms): 6 to 11 s each on 16 vCPUs (AMD EPYC, Intel Xeon).", "HSE06 single point, 6 runs (80 to 83 atoms): 14 to 32 s each on 16 vCPUs (AMD EPYC, Intel Xeon)."]}